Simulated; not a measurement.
{"formula": "Sr3As2", "space_group": "Pnma", "property": "orbital make-up of the electronic states", "method": {"name": "r²SCAN+rVV10, with Löwdin's projections of the states", "program": "our DFT code", "known_error": "In our tests on 61 crystals, our DFT code and VASP agreed within 0.05 eV on a centre and 1 point on a share nine times in ten, but another choice of orbitals often changes a share by 10 to 60% of itself, and typically moves a centre by 0.1 eV, or by 0.3 for an early metal's d and 0.7 for a metal's p."}, "notes": ["Our DFT code projects the states on free atoms' orbitals, made orthogonal by Löwdin's method, and our own script averages over energy, so counts and shares are approximate.", "A shell's centre is the mean energy of the middle 80% of its filled states, over all its element's atoms, and its marks are the means around their 10% and 90% points. Its count includes its share of the bonds, so a formally empty shell has one too.", "Energies are from the valence-band top, and states are counted down to −17 eV. A shell may have gaps between its marks, so its centre is a mean and needn't be a level. Weight in a distant band can pull a mark far out, and the centre too.", "The shares of the highest filled and the lowest empty state are means over any states that are degenerate with them. Those within 0.3 eV can differ, since a flatter band nearby can outweigh that state.", "The rest of the states lies in shells that aren't named, such as most elements' outer s, or in no orbital, as between the atoms. At the lowest empty state it is so large that the named shells are a poor description. Most metals' empty p shells aren't projected on, so their neighbours' counts and shares take in part of that weight.", "The empty d shell of Sr is projected on for the shares, and not for the counts.", "The d shell of Sr is wide enough to take in part of the neighbours' states, so its weight in the filled states can be too high.", "The remaining notes are on the crystal's structure and ground state.", "The gap in r²SCAN+rVV10 is typically 20 to 30% too narrow, by our tests."], "values": {"filled_shells": {"As 4s": {"electrons_per_atom": 1.8, "centre_eV": -9.15, "lower_mark_eV": -9.4, "upper_mark_eV": -8.9}, "As 4p": {"electrons_per_atom": 4.9, "centre_eV": -1.07, "lower_mark_eV": -2.1, "upper_mark_eV": -0.4}}, "shares_within_0.3_eV_of_the_valence_band_top_percent": {"As 4p": 77, "Sr 4d": 19, "the rest": 4}, "shares_within_0.3_eV_of_the_conduction_band_bottom_percent": {"Sr 4d": 72, "As 4p": 6, "As 4s": 2, "the rest": 20}, "shares_of_the_highest_filled_state_percent": {"As 4p": 82, "Sr 4d": 14, "the rest": 4}, "shares_of_the_lowest_empty_state_percent": {"Sr 4d": 29, "As 4s": 20, "As 4p": 7, "the rest": 44}}, "structure": {"cell": {"a": 8.126, "b": 4.536, "c": 17.212}, "sites": [["Sr", "4c", 0.0178, 0.25, 0.106], ["Sr", "4c", 0.1425, 0.25, 0.7172], ["Sr", "4c", 0.369, 0.25, 0.9363], ["As", "4c", 0.1537, 0.25, 0.3007], ["As", "4c", 0.2681, 0.25, 0.5448]], "relaxed_in": "r²SCAN+rVV10", "starting_structure": "a guess, made by putting other elements into another crystal's structure, and relaxing or resizing it with learned potentials"}, "ground_state": {"method": "r²SCAN+rVV10", "program": "our DFT code", "energy_above_hull_meV_per_atom": 0, "magnetic_order": "none"}, "run_times": {"this_property": ["Our DFT code, r²SCAN+rVV10 single point with density of states, 2 runs (20 atoms, 54 k-points, 336-point k-mesh for the density of states): 73 to 98 s each on 16 vCPUs (AMD EPYC).", "Of these, the runs added for the analysis of the shells (methods run: r²SCAN+rVV10) used 26 vCPU-minutes.", "Of these, the runs added for the analysis of the band edges (methods run: r²SCAN+rVV10) used 19 vCPU-minutes.", "A calculation may also rest on runs that weren't added for it."]}}